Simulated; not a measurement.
{"property": "segregation of a dopant, solute or vacancy to a planar fault", "host": "C", "host_structure": "diamond-cubic", "fault": "intrinsic stacking fault on (1 1 1)", "guest": "Tl on a site of C, at a charge of −1", "series": ["Guests on sites of C at the intrinsic stacking fault on (1 1 1) in diamond-cubic C"], "definition": "A segregation energy is that of the cell with the guest at a site, less that with it at the reference, 10.6 Å from the fault's middle. A negative one means that the fault binds the guest. The cell has a uniform background of opposite charge, and no free carriers. The record is for this charge alone, which needn't be the stable one.", "method": "r²SCAN, with plane waves and PAW, in a fixed periodic cell of 264 sites, in which the faults lie 23 Å apart and the guest 8.7 Å from its images. The learned potential PET-MAD, which knows no charge, relaxed 24 starts, with the guest or its neighbours pushed off each site. r²SCAN relaxed every atom, from each ideal site, shaken and without symmetry. The plane waves faded out smoothly about a cutoff of 390 eV, with Gaussian smearing of 0.01 eV, and energies are taken to zero width. The k-mesh was 3×3×1, shifted off Γ. The DFT code's search for lower electronic states ran on each final structure, and included magnetic ones. HSE06 and PBEsol repeated the main sites as single points on r²SCAN's structures, at 390 and 390 eV. The structures were scaled by 0.998 for PBEsol, which brings the pure host to that functional's own volume. There is no spin–orbit coupling, and no vibration or temperature. Neighbours are listed out to 1.88 Å, or to 1.22 times the nearest one's distance if that is more.", "known_errors": "No segregation energy has been checked against a measurement. Wider or longer cells moved ten guests' energies by 0.003 eV (3%) on average, and at most by 0.019. A search with about three times the starts, and harder shakes, changed one of 32 cases drawn at random by over 0.01 eV: an interstitial H, by 0.08. None of those guests had a lone pair.", "segregation_energy_on_the_site_nearest_the_fault's_middle_eV": {"r2SCAN": -1.138, "HSE06": -1.078, "PBEsol": -1.063}, "agreement": "The methods agree on the sign. They span 0.075, or 7% of their mean size.", "sites": [{"height_ang": -0.26, "segregation_energy_eV": {"r2SCAN": -1.138, "HSE06": -1.078, "PBEsol": -1.063}, "r2SCAN": {"without_the_guest": {"stacking": "hexagonal", "neighbours_ang": "3 C at 1.544, 1 C at 1.564", "bader_charge_e": 0.0}, "neighbours_ang": "1 C at 1.919, 3 C at 1.950", "move_off_the_site_ang": 0.05, "bader_charge_e": 0.96, "gap_on_a_mesh_that_misses_the_band_edges_eV": 2.58}}, {"height_ang": -1.82, "segregation_energy_eV": {"r2SCAN": -0.45, "HSE06": -0.429, "PBEsol": -0.427}, "r2SCAN": {"without_the_guest": {"stacking": "hexagonal", "neighbours_ang": "3 C at 1.543, 1 C at 1.564", "bader_charge_e": -0.01}, "neighbours_ang": "1 C at 1.912, 3 C at 1.928", "move_off_the_site_ang": 0.02, "bader_charge_e": 0.92, "gap_on_a_mesh_that_misses_the_band_edges_eV": 2.53}}, {"height_ang": -2.34, "segregation_energy_eV": {"r2SCAN": -0.503}, "r2SCAN": {"without_the_guest": {"stacking": "cubic", "neighbours_ang": "4 C at 1.542", "bader_charge_e": 0.01}, "neighbours_ang": "1 C at 1.923, 3 C at 1.947", "move_off_the_site_ang": 0.02, "bader_charge_e": 0.97, "gap_on_a_mesh_that_misses_the_band_edges_eV": 2.59}}, {"height_ang": -3.88, "segregation_energy_eV": {"r2SCAN": 0.2}, "r2SCAN": {"without_the_guest": {"stacking": "cubic", "neighbours_ang": "4 C at 1.541", "bader_charge_e": 0.0}, "neighbours_ang": "1 C at 1.917, 3 C at 1.924", "move_off_the_site_ang": 0.01, "bader_charge_e": 0.93, "gap_on_a_mesh_that_misses_the_band_edges_eV": 2.55}}, {"height_ang": -10.05, "segregation_energy_eV": {"r2SCAN": 0.0}, "r2SCAN": {"without_the_guest": {"stacking": "cubic", "neighbours_ang": "4 C at 1.541", "bader_charge_e": 0.0}, "neighbours_ang": "4 C at 1.927", "move_off_the_site_ang": 0.01, "bader_charge_e": 0.94, "gap_on_a_mesh_that_misses_the_band_edges_eV": 2.7}}, {"height_ang": 10.56, "role": "the reference", "stands_at_eV": 0.0, "r2SCAN": {"without_the_guest": {"stacking": "cubic", "neighbours_ang": "4 C at 1.541", "bader_charge_e": 0.0}, "neighbours_ang": "4 C at 1.927", "move_off_the_site_ang": 0.02, "bader_charge_e": 0.94, "gap_on_a_mesh_that_misses_the_band_edges_eV": 2.7}}], "clean_fault_r2SCAN": {"energy_mJ_per_m2": 296, "expansion_along_the_normal_ang": 0.057, "volume_for_each_site_ang3": 5.65}, "perfect_crystal_r2SCAN": {"space_group": "Fd-3m (227)", "unstrained_cell_to_which_the_indices_refer": {"a_ang": 3.56, "b_ang": 3.56, "c_ang": 3.56, "alpha": 90.0, "beta": 90.0, "gamma": 90.0}, "bulk_modulus_at_fixed_shape_and_sites_GPa": 452, "unstrained_gap_eV": 4.36}, "structures_r2SCAN": {"about": "The atoms are those nearest the guest, in Å from it, with z along the fault's normal.", "cell_ang": [[7.551, -4.36, 0.0], [0.0, 8.72, 0.0], [0.0, 0.0, 22.665]], "at_a_height_of_-0.26_ang": ["Tl 0.000 0.000 0.000", "C 0.000 0.000 -1.919", "C 1.568 0.906 0.722", "C 0.000 -1.811 0.722", "C -1.568 0.906 0.722", "C 1.327 2.228 0.078", "C 2.593 0.036 0.078", "C -1.265 -2.263 0.078", "C 1.265 -2.263 0.078", "C -2.593 0.036 0.078", "C -1.327 2.228 0.078", "C 1.279 0.739 -2.137", "C 0.000 -1.477 -2.137", "C -1.279 0.739 -2.137", "C 1.321 0.763 2.192", "C 0.000 -1.525 2.192", "C -1.321 0.763 2.192", "C 0.000 0.000 2.673"], "at_the_reference": ["Tl 0.000 0.000 0.000", "C 0.000 0.000 1.927", "C 1.566 0.904 -0.666", "C 0.000 -1.808 -0.666", "C -1.566 0.904 -0.666", "C 1.324 2.229 -0.040", "C 2.593 0.032 -0.040", "C -1.269 -2.262 -0.040", "C 1.269 -2.262 -0.040", "C -2.593 0.032 -0.040", "C -1.324 2.229 -0.040", "C -1.276 -0.736 2.143", "C 1.276 -0.736 2.143", "C 0.000 1.473 2.143", "C 0.000 -1.528 -2.130", "C -1.323 0.764 -2.130", "C 1.323 0.764 -2.130"]}, "run_times": ["r²SCAN relaxation of the perfect crystal, in the DFT code (2 atoms): 6 s on 8 vCPUs (AMD EPYC).", "r²SCAN relaxation of a fault, with single points of it and of the perfect crystal, in the DFT code (22 atoms): 22 s on 16 vCPUs (AMD EPYC).", "a search of a guest's sites and forms on the learned potential PET-MAD (264 atoms): 263 s on 16 vCPUs (Intel Xeon).", "r²SCAN runs of the wide cell without a guest, in the DFT code, 2 runs (264 atoms): 16 to 57 s each on 16 vCPUs (AMD EPYC).", "r²SCAN relaxation and single point of a guest at one site, in the DFT code, 6 runs (264 atoms): 160 to 226 s each on 16 vCPUs (AMD EPYC).", "HSE06 single points on r²SCAN's structures, in the DFT code (264 atoms): 51 s on one H100.", "PBEsol search for the perfect crystal's volume, in the DFT code (2 atoms): 3 s on 8 vCPUs (AMD EPYC).", "PBEsol single points on r²SCAN's structures, in the DFT code, 3 runs (264 atoms): 85 to 95 s each on 16 vCPUs (AMD EPYC)."]}